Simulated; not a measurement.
{"what": "One Ar atom of 15 eV hits a rearranged form of amorphous SiO₂ with F, along the normal, as an ion from a plasma would", "aimed_at": "a point 0.1 Å from the highest Si atom", "series": "Other records change one of the energy, the projectile, the angle, the aim and the surface.", "method": "Born–Oppenheimer dynamics on r²SCAN forces from plane-wave PAW DFT in VASP, at a cutoff of 400 eV, with the PAW files O_GW_new, Si_GW, H_GW, F_GW_new and Ar_GW, the Γ point, Gaussian smearing of 0.08 eV and no dipole correction. Our script moved the atoms by velocity Verlet, with a varying time step. The slab was relaxed in r²SCAN, to forces of 0.12 eV/Å, and starts at rest, with no thermal or zero-point motion. The Ar arrives as a neutral atom with 15 eV far from the surface, and stands for an ion that has been neutralised on its way in. The atoms at the slab's back are on weak springs, with friction and a mass of at least 16 daltons, so that they take up the shock as a deep solid would. Atoms over 6.8 Å to the side of the first contact have a weaker friction, which takes up what would have spread sideways, unless the projectile has touched them or they're off their sites. Spin-polarised states are tried as atoms come loose. They're also tried every 70 steps while a bond is broken. If a trial's state is lower, and the atom or group that gains the moment is loose, that gets the difference back as motion, having been pulled back by too high a state. Otherwise the difference is lost. Whatever comes clear of the slab is taken out of the cell, and its energy is corrected for the rest of its way by calculating it and the slab apart. The run ends 60 fs after the last atom had 1 eV or was on its way out, or at a limit of time or steps. It goes on for up to 510 fs after the hardest collision while a halogen, or a projectile heavier than He, is driven in and most of the energy is potential, since it may then rebound. If a bond has changed, an atom other than H is over 2 Å from its place, or the slab has gained or lost an atom, it's then relaxed with its back held, which is a sudden quench.", "surface": "The slab was cut from a glass that the learned potential PET-MAD-S 1.6 quenched from the melt, and that r²SCAN+rVV10 relaxed to zero stress. Its lower part is held, and the cut bonds there are capped with H or OH. That potential chose which silanols to condense, and annealed the top, and r²SCAN+rVV10 then chose among several forms. F took the place of every silanol's OH, and one Si bears two. This is one patch of 1.5 nm² of one glass, whose sites differ from each other and from other patches'. It has strained small rings, and hollows about 5 Å deep. Its highest filled level lies at its back. All that, and any count in its name, describes the surface as it was first made. A further search with nothing added, on learned potentials and then in DFT, found a rearranged form, which is the start here. Its energy against the first, in eV a cell, is -1.61 in r²SCAN+rVV10, -1.81 in RPBE and -1.60 in rev-vdW-DF2. Back bonds broken: 3 Si–O. New ones: 3 Si–O. A real surface needn't have this form. For this impact it was repeated sideways, to 2 times the area. The cell is Si₅₈O₁₀₈F₁₂H₁₂, over 290 Å², and 10.7 Å thick. Here only 38 atoms count as its back, and the rest are free.", "known_errors": "This is one trajectory, and no yield or mean. The first collision changes smoothly with the aim and the energy, but what leaves and what damage stays can change wholly with a shift of a few tenths of an Å, as a real surface's vibrations would bring. The surface is undamaged, where one under a plasma is soon disordered. The electrons stay in their ground state, so an ion's neutralisation energy and any heating of the electrons are left out. Along the part of its path that lies no more than 1 Å outside the slab, Lindhard and Scharff's formula puts the projectile's loss to them at 0.2 eV (1% of its energy), which is only a rough guide for so slow an atom, and ignores the slab's gap, which should lessen it. The usual cells' sizes and frictions were tested with the learned potential NEP89 and a ZBL repulsion, on 780 impacts of Ar at 25 to 75 eV on 13 surfaces, against cells of about 800 to 1,500 atoms, which for the amorphous ones were wider but no deeper. The projectile's fate was the same in 97%, and the energy that it kept differed by a mean 0.4% of the impact's. Where either cell lost an atom off its top, both lost as many in about 70%. The counts of broken bonds differed by 28% of their mean. This sort of impact hasn't been checked against measurements.", "doubts": ["Some of these results are doubtful; see the notes after them."], "depths": "Depths count down from the host's top, which is the highest atom of its own elements in the slab at rest, outside any loose molecule, and are negative above that. Bonds are judged by distance.", "first_atoms_near_the_line_of_flight_in_r²SCAN": [{"atom": "F", "depth_Å": -0.84, "off_the_line_by_Å": 0.89, "bonded_to": "1 Si", "its_shortest_bond_Å": 1.57, "Bader_charge_e": -0.82}, {"atom": "Si", "depth_Å": 0.43, "off_the_line_by_Å": 0.1, "bonded_to": "3 O and 1 F", "its_shortest_bond_Å": 1.57, "Bader_charge_e": 3.24}, {"atom": "O", "depth_Å": 0.0, "off_the_line_by_Å": 1.64, "bonded_to": "2 Si", "its_shortest_bond_Å": 1.61, "Bader_charge_e": -1.61}, {"atom": "O", "depth_Å": 0.82, "off_the_line_by_Å": 1.48, "bonded_to": "2 Si", "its_shortest_bond_Å": 1.61, "Bader_charge_e": -1.61}], "outcome_in_r²SCAN": "The Ar is reflected, and keeps 1.71 eV (11.4% of its energy). Nothing else leaves within 310 fs. No bond is left broken or new.", "the_trajectory_in_r²SCAN": {"fs": 310, "steps": 119, "the_projectile's_greatest_depth_Å": -1.19, "its_closest_approaches_Å": {"F": 1.79, "O": 2.08, "Si": 2.02}, "what_came_clear": [{"what": "Ar", "through": "the top", "clear_after_fs": 126, "kinetic_energy_far_away_eV": 1.71, "degrees_from_the_normal": 54, "turned_by_degrees": 126, "cost_of_the_rest_of_its_way_when_taken_out_eV": 0.02}], "greatest_kinetic_energy_of_one_of_the_slab's_atoms_eV": {"O": {"in_the_trajectory": 1.02, "from_a_head-on_collision_of_two_free_atoms": 12.25}, "Si": {"in_the_trajectory": 1.08, "from_a_head-on_collision_of_two_free_atoms": 14.54}, "F": {"in_the_trajectory": 6.76, "from_a_head-on_collision_of_two_free_atoms": 13.11}}, "where_the_energy_is_at_the_end_eV": {"the_motion_of_all_that_left": 1.71, "the_motion_of_all_that_stayed": 5.55, "potential_energy": 5.24, "taken_up_by_friction": 2.95, "lost_by_the_total's_error": -0.44}, "some_steps": {"columns": ["fs", "the projectile's depth, Å", "its kinetic energy, eV", "its nearest atom, Å", "the slab's kinetic energy, eV", "the potential energy, eV"], "rows": [[1.3, -3.98, 15.01, "F 3.26", 0.0, -0.01], [8.9, -3.33, 14.9, "F 2.64", 0.0, 0.1], [16.7, -2.69, 13.53, "F 2.07", 0.08, 1.39], [25.5, -2.06, 7.71, "F 1.80", 2.75, 4.56], [39.3, -1.45, 3.11, "Si 2.06", 6.77, 5.1], [65.9, -1.23, 1.16, "Si 2.42", 4.17, 9.7], [89.9, -1.56, 1.64, "O 3.02", 4.58, 8.81], [110.9, -1.92, 1.73, "O 3.44", 4.87, 8.37], [151.5, null, null, null, 5.15, 7.84], [274.3, null, null, null, 5.23, 6.15]]}}, "the_hardest_collision": {"about": "The step with the greatest force on the projectile, before anything had left. Its potential energy counts from the slab at rest and the projectile far away, and is a single point in each method on r²SCAN's structures.", "fs": 25.5, "depth_Å": -2.06, "nearest_atom": "F", "distance_Å": 1.8, "r²SCAN_force_eV_per_Å": 15.1, "the_projectile's_kinetic_energy_eV": 7.71, "potential_energy_eV": {"r²SCAN": 4.57, "r²SCAN+rVV10": 4.49, "PBEsol": 4.26, "RPBE": 4.86}, "the_methods'_spread": "0.60 eV, which is 4% of the impact's energy"}, "starting_structure": {"about": "36 atoms at and beneath the first contact, relaxed in r²SCAN. All places are in Cartesian Å, with x and y from the aim, and z from the host's top. The line of flight crosses x = y = 0 at z = -0.43.", "cell": [[11.864, 12.041, 0.0], [-12.232, 12.041, 0.0], [0.0, 0.0, 24.7]], "r²SCAN_gap_on_these_k-points_eV": 6.52, "atoms": ["F 0.50 -0.74 0.84", "F -3.69 2.02 0.21", "O -1.56 0.50 0.00", "Si -0.09 -0.03 -0.43", "F 3.45 0.91 -0.51", "Si -2.84 1.12 -0.76", "O 0.88 1.19 -0.82", "O 2.52 3.25 -1.22", "O -3.81 -0.07 -1.27", "Si 2.33 1.65 -1.35", "F -3.66 -2.64 -1.39", "O -0.21 -1.11 -1.64", "O -2.27 1.99 -1.99", "O -3.66 4.17 -2.00", "Si -3.74 -1.34 -2.26", "Si 2.75 4.45 -2.29", "O 1.31 5.00 -2.78", "Si -2.58 3.32 -2.86", "O 2.48 1.29 -2.91", "Si -0.78 -1.40 -3.13", "O -1.18 4.07 -3.13", "O -5.10 -1.45 -3.13", "O -2.39 -1.25 -3.16", "O 4.81 0.17 -3.39", "O -0.34 -2.90 -3.55", "O 3.59 3.91 -3.60", "Si 0.00 5.01 -3.73", "Si 3.38 0.58 -4.04", "O -0.12 -0.36 -4.19", "O -3.24 2.88 -4.27", "O -4.75 0.74 -4.32", "Si -0.84 -4.14 -4.48", "O 2.50 -0.69 -4.56", "Si 1.06 -0.43 -5.29", "O 1.18 0.94 -6.14", "O 0.75 -1.59 -6.35"]}, "notes_on_the_results": {"doubts": ["The total energy rose by up to 0.45 eV (3% of the impact's energy)."]}, "run_times": ["r²SCAN relaxation in VASP, 2 runs (190 atoms): 3,731 to 4,796 s each on 32 vCPUs (AMD EPYC, Intel Xeon).", "single points of a free atom or molecule in VASP, in several spin states (r²SCAN) (1 atoms): 32 s on 16 vCPUs (AMD EPYC).", "a leg of a r²SCAN trajectory in VASP, 4 runs (191 atoms): 1,213 to 7,582 s each on 32 vCPUs (AMD EPYC).", "single points in VASP (r²SCAN, r²SCAN+rVV10, PBEsol, RPBE), 2 runs (190 to 191 atoms): 520 to 1,447 s each on 32 vCPUs (AMD EPYC).", "single points of a free atom or molecule in VASP, in several spin states (r²SCAN, r²SCAN+rVV10, PBEsol, RPBE) (1 atoms): 54 s on 16 vCPUs (AMD EPYC).", "r²SCAN single point in VASP, with Bader's charges by critic2 (190 atoms): 680 s on 32 vCPUs (AMD EPYC)."]}